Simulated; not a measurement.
{"material": "Pnma SrZnO₂(001) on P2₁2₁2₁ BaGeO₃(001)", "family": "junctions of semiconductors and insulators", "design": {"substrate": "BaGeO3", "film": "SrZnO2", "fit": 1}, "method": "One abrupt interface between two stoichiometric slabs in vacuum, at 0 K, with the film strained to the substrate. Indices are on the axes of each space group's standard setting. Each crystal was relaxed beforehand in r²SCAN+rVV10 in VASP. The learned potential PET-MAD ranked its faces and endings, and with D3 chose the arrangement, and but for magnetic metals and some other magnets set the film's thinning and inner displacements and each slab's far face, which DFT holds as they are. r²SCAN+rVV10 in our DFT code (PAW, 480 eV, dipole correction) relaxed up to 6 Å on each side of the interface, and the same atoms of each slab alone, for up to three pairs of endings. The values are those of the pair with the highest work of separation less the cost of its two cuts, which is the potential's less what the bare slabs gain in DFT. Band edges are those of the unstrained bulk crystals in HSE06, plus any spin–orbit shift from r²SCAN in VASP, lined up by the atoms' potentials in each slab's middle, and followed to the interface along any field there.", "check_against_measurements": {"summary": "The valence offsets were compared with published measurements on 103 pairs, whatever face was measured, and the conduction offsets on 40, many of them derived from measured gaps. They were 0.91 and 0.93 eV off (root mean square). Half of the valence offsets were within 0.38 eV, but 19 missed by over 1 eV, and the worst by 3.9 eV. Sorted afterwards, those with a face that is said to be made neutral by a partly filled plane, or with a warning of a field, did no better than predicting no change, and those with a gap of over 6 eV were about 1.2 eV off. The work and the dipole are unchecked. About a fifth of the library was added after this comparison: most of its magnets, ordered alloys and semimetals, every crystal of over 24 atoms, and those with Pr, Nd or a noble gas.", "properties": {"valence offset": {"bar": "missed, with a mean error in a change of 0.92 eV, against a bar of 0.35 and 1.76 for predicting no change", "least_change_taken_as_resolved": "0.95 eV"}, "conduction offset": {"bar": "missed, with a mean error in a change of 0.70 eV, against a bar of 0.35 and 1.42 for predicting no change", "least_change_taken_as_resolved": "0.95 eV"}}}, "warnings": ["Nothing tests how far the two crystals would react in time, or whether this interface could be grown. Other faces, endings or oxygen contents can give very different values."], "substrate": {"formula": "BaGeO3", "space_group": "P2_12_12_1", "lattice_lengths_A": [4.594, 5.7, 12.793], "face": "(001)", "cells_in_the_ending": 1, "outer_planes_before_relaxing": "O, Ba at 0.5 Å, GeO at 1.2 Å, O at 1.6 Å", "on_the_relaxed_bare_face": "each element's outermost atom lies at a depth of 0.0 Å for O, 0.4 Å for Ba and 1.1 Å for Ge", "hse06_gap_eV": 5.51, "r2scan_rvv10_gap_without_spin_orbit_coupling_eV": 4.32, "spin_orbit_coupling_included": true, "bare_ionisation_energy_eV": 6.62, "bare_electron_affinity_eV": 1.11}, "film": {"formula": "SrZnO2", "space_group": "Pnma", "lattice_lengths_A": [5.791, 3.333, 11.318], "face": "(001)", "cells_in_the_ending": 1, "outer_planes_before_relaxing": "O, SrZn at 1.0 Å, O₂ at 2.4 Å", "on_the_relaxed_bare_face": "each element's outermost atom lies at a depth of 0.0 Å for O, 0.6 Å for Zn and 0.9 Å for Sr", "note": "The lattice lengths are the unstrained crystal's, and the bare levels the strained film's.", "hse06_gap_eV": 3.86, "r2scan_rvv10_gap_without_spin_orbit_coupling_eV": 2.74, "spin_orbit_coupling_included": true, "bare_ionisation_energy_eV": 6.29, "bare_electron_affinity_eV": 2.44}, "fit": "4 cells of SrZnO₂(001) on 3 of BaGeO₃(001), with [100] along [010], in 78.6 Å² and 218 atoms; the film is strained by +3.4% and −1.6% in the plane and −0.7% along its normal", "values": {"valence_offset_eV": 1.27, "conduction_offset_eV": -0.38, "work_of_separation_J_per_m2": 1.29, "shortest_distance_across_A": 2.47, "interface_dipole_eV": 0.94, "alignment": "straddling (type I), with the lower conduction edge in SrZnO₂ and the higher valence edge in SrZnO₂"}, "standard_errors": {}, "definitions": {"valence_offset_eV": "The film's valence edge less the substrate's.", "conduction_offset_eV": "The film's conduction edge less the substrate's.", "work_of_separation_J_per_m2": "The energy to part the interface into two relaxed slabs, with the film still strained.", "shortest_distance_across_A": "The shortest distance between an atom of the substrate and one of the film.", "interface_dipole_eV": "How far joining raises the film's levels against the substrate's, from where a common vacuum level puts them."}, "search": ["the learned potential PET-MAD, with D3's dispersion, relaxed 32 placings, and has a work of separation of 1.35 J/m² for this one", "BaGeO₃ ends, before relaxing and in one cell of its face, in O, Ba at 0.5 Å, GeO at 1.2 Å, O at 1.6 Å", "SrZnO₂ ends, before relaxing and in one cell of its face, in O, SrZn at 1.0 Å, O₂ at 2.4 Å"], "other_endings": [], "bonding": "shortest distance across 2.47 Å (Sr–O, the film's atom first); contacts within 1.17 times their covalent radii and 0.7 Å of both atoms' shortest: Sr–O 6.4 per nm² at 2.47–2.96 Å, O–Ba 5.1 per nm² at 2.49–3.08 Å, Zn–Ba 2.5 per nm² at 3.13–3.19 Å", "structure": {"cell_A": [[0.0, 5.7, 0.0], [-13.781, 0.0, 0.0], [0.0, 0.0, 53.76]], "symbols": "O Ba O Ge O O Ge O Ba O O Ba O Ge O O Ge O Ba O O Ba O Ge O O Ge O Ba O O Ba O Ge O O Ge O Ba O O Ba O Ge O O Ge O Ba O O Ba O Ge O O Ge O Ba O O Ba O Ge O O Ge O Ba O O Ba O Ge O O Ge O Ba O O Ba O Ge O O Ge O Ba O O Zn Sr O O Sr Zn O O Zn Sr O O Sr Zn O O Zn Sr O O Sr Zn O O Zn Sr O O Sr Zn O O Zn Sr O O Sr Zn O O Zn Sr O O Sr Zn O O Zn Sr O O Sr Zn O O Zn Sr O O Sr Zn O O Zn Sr O O Sr Zn O O Zn Sr O O Sr Zn O O Zn Sr O O Sr Zn O O Zn Sr O O Sr Zn O O Zn Sr O O Sr Zn O O Zn Sr O O Sr Zn O O Zn Sr O O Sr Zn O O Zn Sr O O Sr Zn O", "substrate_atoms": 90, "positions_from_the_learned_potential_A": [[-8.11, 5.24, 6.96], [-5.88, 1.01, 7.36], [-8.11, 2.3, 7.89], [-8.4, 3.98, 8.08], [-5.61, 4.01, 8.42], [-7.91, 4.43, 9.78], [-6.13, 4.56, 10.04], [-5.83, 0.57, 10.13], [-8.19, 1.8, 10.85], [-5.78, 3.5, 11.35], [-8.02, 0.64, 13.22], [-5.63, 4.67, 13.7], [-7.99, 3.45, 14.35], [-7.7, 1.75, 14.5], [-5.92, 1.65, 14.82], [-8.21, 1.2, 16.14], [-5.4, 1.1, 16.46], [-5.69, 5.1, 16.61], [-7.93, 3.88, 17.27], [-5.72, 2.21, 17.74], [-8.12, 5.03, 19.66], [-5.85, 0.94, 20.05], [-8.05, 2.23, 20.61], [-8.4, 3.89, 20.91], [-5.59, 3.79, 21.48], [-7.9, 4.45, 22.55], [-6.15, 4.59, 23.0], [-5.81, 0.57, 22.83], [-8.22, 1.7, 23.38], [-6.05, 3.75, 24.51], [-3.52, 5.24, 6.96], [-1.29, 1.01, 7.36], [-3.52, 2.3, 7.89], [-3.81, 3.98, 8.08], [-1.01, 4.01, 8.42], [-3.31, 4.43, 9.78], [-1.53, 4.56, 10.04], [-1.24, 0.57, 10.13], [-3.6, 1.8, 10.85], [-1.19, 3.5, 11.35], [-3.42, 0.64, 13.22], [-1.04, 4.67, 13.7], [-3.4, 3.45, 14.35], [-3.11, 1.75, 14.5], [-1.32, 1.65, 14.82], [-3.62, 1.2, 16.14], [-0.81, 1.1, 16.46], [-1.1, 5.1, 16.61], [-3.34, 3.88, 17.27], [-1.13, 2.21, 17.74], [-3.57, 4.94, 19.74], [-1.25, 0.92, 20.04], [-3.5, 2.15, 20.74], [-3.84, 3.81, 21.0], [-0.94, 3.78, 21.31], [-3.27, 4.3, 22.65], [-1.47, 4.47, 22.88], [-1.22, 0.46, 22.7], [-3.48, 1.56, 23.52], [-1.14, 3.5, 24.26], [-12.7, 5.24, 6.96], [-10.48, 1.01, 7.36], [-12.71, 2.3, 7.89], [-13.0, 3.98, 8.08], [-10.2, 4.01, 8.42], [-12.5, 4.43, 9.78], [-10.72, 4.56, 10.04], [-10.43, 0.57, 10.13], [-12.78, 1.8, 10.85], [-10.38, 3.5, 11.35], [-12.61, 0.64, 13.22], [-10.23, 4.67, 13.7], [-12.59, 3.45, 14.35], [-12.29, 1.75, 14.5], [-10.51, 1.65, 14.82], [-12.81, 1.2, 16.14], [-10.0, 1.1, 16.46], [-10.29, 5.1, 16.61], [-12.52, 3.88, 17.27], [-10.31, 2.21, 17.74], [-12.64, 4.93, 19.74], [-10.45, 0.94, 20.04], [-12.65, 2.12, 20.75], [-12.93, 3.8, 20.99], [-10.15, 3.81, 21.38], [-12.41, 4.27, 22.68], [-10.62, 4.55, 22.97], [-10.44, 0.55, 22.77], [-12.86, 1.57, 23.56], [-10.17, 3.74, 24.43], [-6.34, 3.73, 46.8], [-4.61, 3.34, 46.15], [-6.34, 0.34, 45.88], [-4.61, 1.84, 44.84], [-4.61, 4.77, 44.56], [-6.34, 3.29, 43.45], [-4.61, 0.53, 43.3], [-6.33, 0.88, 42.36], [-4.61, 3.67, 41.44], [-6.34, 3.96, 40.47], [-4.61, 1.17, 40.42], [-6.34, 5.41, 39.18], [-6.34, 2.56, 39.03], [-4.61, 4.02, 37.78], [-6.34, 1.11, 37.74], [-4.61, 0.82, 36.76], [-6.34, 3.75, 35.82], [-4.61, 3.46, 34.84], [-6.34, 0.54, 34.8], [-4.61, 2.0, 33.56], [-4.61, 4.85, 33.41], [-6.34, 3.39, 32.16], [-4.61, 0.61, 32.12], [-6.34, 0.9, 31.14], [-4.64, 3.69, 30.22], [-6.37, 4.02, 29.22], [-4.64, 1.25, 29.15], [-6.34, 5.46, 27.93], [-6.36, 2.67, 27.74], [-4.66, 4.14, 26.59], [-6.29, 1.18, 26.44], [-4.51, 0.91, 25.78], [-9.78, 3.73, 46.8], [-8.06, 3.34, 46.15], [-9.78, 0.34, 45.88], [-8.06, 1.84, 44.84], [-8.06, 4.77, 44.56], [-9.78, 3.29, 43.45], [-8.06, 0.53, 43.3], [-9.78, 0.88, 42.36], [-8.06, 3.67, 41.44], [-9.78, 3.96, 40.47], [-8.06, 1.17, 40.42], [-9.78, 5.41, 39.18], [-9.78, 2.56, 39.03], [-8.06, 4.02, 37.78], [-9.78, 1.11, 37.74], [-8.06, 0.82, 36.76], [-9.78, 3.75, 35.82], [-8.06, 3.46, 34.84], [-9.78, 0.54, 34.8], [-8.06, 2.0, 33.56], [-8.06, 4.85, 33.41], [-9.78, 3.39, 32.16], [-8.06, 0.61, 32.12], [-9.78, 0.9, 31.14], [-8.06, 3.69, 30.22], [-9.75, 4.01, 29.23], [-8.06, 1.24, 29.09], [-9.79, 5.45, 27.94], [-9.78, 2.66, 27.74], [-8.06, 4.13, 26.41], [-9.86, 1.17, 26.46], [-8.07, 0.93, 25.76], [-13.23, 3.73, 46.8], [-11.5, 3.34, 46.15], [-13.23, 0.34, 45.88], [-11.5, 1.84, 44.84], [-11.51, 4.77, 44.56], [-13.23, 3.29, 43.45], [-11.5, 0.53, 43.3], [-13.22, 0.88, 42.36], [-11.5, 3.67, 41.44], [-13.23, 3.96, 40.47], [-11.5, 1.17, 40.42], [-13.23, 5.41, 39.18], [-13.23, 2.56, 39.03], [-11.5, 4.02, 37.78], [-13.23, 1.11, 37.74], [-11.5, 0.82, 36.76], [-13.23, 3.75, 35.82], [-11.5, 3.46, 34.84], [-13.23, 0.54, 34.8], [-11.5, 2.0, 33.56], [-11.5, 4.85, 33.41], [-13.23, 3.39, 32.16], [-11.5, 0.61, 32.12], [-13.23, 0.9, 31.14], [-11.48, 3.68, 30.23], [-13.21, 4.01, 29.29], [-11.48, 1.24, 29.17], [-13.23, 5.47, 28.07], [-13.22, 2.68, 27.8], [-11.47, 4.13, 26.6], [-13.29, 1.13, 26.64], [-11.61, 0.88, 25.75], [-2.89, 3.73, 46.8], [-1.17, 3.34, 46.15], [-2.89, 0.34, 45.88], [-1.17, 1.84, 44.84], [-1.17, 4.77, 44.56], [-2.89, 3.29, 43.45], [-1.17, 0.53, 43.3], [-2.89, 0.88, 42.36], [-1.17, 3.67, 41.44], [-2.89, 3.96, 40.47], [-1.17, 1.17, 40.42], [-2.89, 5.41, 39.18], [-2.89, 2.56, 39.03], [-1.17, 4.02, 37.78], [-2.89, 1.11, 37.74], [-1.17, 0.82, 36.76], [-2.89, 3.75, 35.82], [-1.17, 3.46, 34.84], [-2.89, 0.54, 34.8], [-1.17, 2.0, 33.56], [-1.17, 4.85, 33.41], [-2.89, 3.39, 32.16], [-1.17, 0.61, 32.12], [-2.89, 0.9, 31.14], [-1.17, 3.68, 30.25], [-2.9, 4.02, 29.29], [-1.17, 1.25, 29.23], [-2.89, 5.47, 28.05], [-2.89, 2.69, 27.79], [-1.16, 4.12, 26.64], [-2.8, 1.15, 26.62], [-1.15, 0.81, 25.74]], "relaxed_positions_A": [[-8.11, 5.24, 6.96], [-5.88, 1.01, 7.36], [-8.11, 2.3, 7.89], [-8.4, 3.98, 8.08], [-5.61, 4.01, 8.42], [-7.91, 4.43, 9.78], [-6.13, 4.56, 10.04], [-5.83, 0.57, 10.13], [-8.19, 1.8, 10.85], [-5.78, 3.5, 11.35], [-8.02, 0.64, 13.22], [-5.63, 4.67, 13.7], [-7.99, 3.45, 14.35], [-7.7, 1.75, 14.5], [-5.92, 1.65, 14.82], [-8.21, 1.2, 16.14], [-5.4, 1.1, 16.46], [-5.69, 5.1, 16.61], [-7.93, 3.88, 17.27], [-5.72, 2.21, 17.74], [-8.13, 5.03, 19.64], [-5.85, 0.93, 20.07], [-8.06, 2.22, 20.59], [-8.41, 3.88, 20.89], [-5.58, 3.79, 21.47], [-7.9, 4.46, 22.53], [-6.16, 4.6, 22.98], [-5.81, 0.58, 22.8], [-8.22, 1.71, 23.39], [-6.05, 3.75, 24.49], [-3.52, 5.24, 6.96], [-1.29, 1.01, 7.36], [-3.52, 2.3, 7.89], [-3.81, 3.98, 8.08], [-1.01, 4.01, 8.42], [-3.31, 4.43, 9.78], [-1.53, 4.56, 10.04], [-1.24, 0.57, 10.13], [-3.6, 1.8, 10.85], [-1.19, 3.5, 11.35], [-3.42, 0.64, 13.22], [-1.04, 4.67, 13.7], [-3.4, 3.45, 14.35], [-3.11, 1.75, 14.5], [-1.32, 1.65, 14.82], [-3.62, 1.2, 16.14], [-0.81, 1.1, 16.46], [-1.1, 5.1, 16.61], [-3.34, 3.88, 17.27], [-1.13, 2.21, 17.74], [-3.57, 4.94, 19.72], [-1.25, 0.91, 20.04], [-3.5, 2.14, 20.71], [-3.84, 3.81, 20.99], [-0.94, 3.77, 21.3], [-3.26, 4.3, 22.63], [-1.47, 4.47, 22.87], [-1.22, 0.47, 22.67], [-3.48, 1.56, 23.52], [-1.14, 3.51, 24.25], [-12.7, 5.24, 6.96], [-10.48, 1.01, 7.36], [-12.71, 2.3, 7.89], [-13.0, 3.98, 8.08], [-10.2, 4.01, 8.42], [-12.5, 4.43, 9.78], [-10.72, 4.56, 10.04], [-10.43, 0.57, 10.13], [-12.78, 1.8, 10.85], [-10.38, 3.5, 11.35], [-12.61, 0.64, 13.22], [-10.23, 4.67, 13.7], [-12.59, 3.45, 14.35], [-12.29, 1.75, 14.5], [-10.51, 1.65, 14.82], [-12.81, 1.2, 16.14], [-10.0, 1.1, 16.46], [-10.29, 5.1, 16.61], [-12.52, 3.88, 17.27], [-10.31, 2.21, 17.74], [-12.66, 4.93, 19.71], [-10.45, 0.94, 20.05], [-12.66, 2.11, 20.71], [-12.94, 3.79, 20.97], [-10.15, 3.81, 21.36], [-12.41, 4.27, 22.65], [-10.63, 4.55, 22.95], [-10.44, 0.56, 22.75], [-12.86, 1.57, 23.56], [-10.18, 3.72, 24.4], [-6.34, 3.76, 46.79], [-4.62, 3.37, 46.14], [-6.34, 0.36, 45.88], [-4.62, 1.87, 44.84], [-4.62, 4.8, 44.55], [-6.34, 3.31, 43.44], [-4.61, 0.55, 43.29], [-6.34, 0.9, 42.35], [-4.62, 3.69, 41.44], [-6.34, 3.98, 40.46], [-4.62, 1.2, 40.42], [-6.34, 5.44, 39.17], [-6.34, 2.59, 39.02], [-4.62, 4.04, 37.78], [-6.34, 1.13, 37.74], [-4.62, 0.84, 36.76], [-6.34, 3.77, 35.82], [-4.62, 3.48, 34.84], [-6.34, 0.57, 34.8], [-4.62, 2.03, 33.55], [-4.62, 4.88, 33.4], [-6.34, 3.42, 32.16], [-4.62, 0.63, 32.11], [-6.34, 0.92, 31.13], [-4.64, 3.69, 30.2], [-6.36, 4.01, 29.21], [-4.64, 1.25, 29.17], [-6.34, 5.46, 27.92], [-6.35, 2.67, 27.72], [-4.66, 4.14, 26.58], [-6.28, 1.17, 26.44], [-4.51, 0.89, 25.75], [-9.78, 3.76, 46.79], [-8.06, 3.37, 46.14], [-9.78, 0.36, 45.88], [-8.06, 1.87, 44.84], [-8.06, 4.8, 44.55], [-9.78, 3.31, 43.44], [-8.06, 0.55, 43.29], [-9.78, 0.9, 42.35], [-8.06, 3.69, 41.44], [-9.78, 3.98, 40.46], [-8.06, 1.2, 40.42], [-9.78, 5.44, 39.17], [-9.78, 2.59, 39.02], [-8.06, 4.04, 37.78], [-9.78, 1.13, 37.74], [-8.06, 0.84, 36.76], [-9.78, 3.77, 35.82], [-8.06, 3.48, 34.84], [-9.78, 0.57, 34.8], [-8.06, 2.03, 33.55], [-8.06, 4.88, 33.4], [-9.78, 3.42, 32.16], [-8.06, 0.63, 32.11], [-9.78, 0.92, 31.13], [-8.06, 3.68, 30.19], [-9.76, 4.0, 29.21], [-8.06, 1.23, 29.1], [-9.79, 5.45, 27.93], [-9.78, 2.66, 27.71], [-8.06, 4.12, 26.43], [-9.86, 1.15, 26.45], [-8.07, 0.9, 25.74], [-13.23, 3.76, 46.79], [-11.51, 3.37, 46.14], [-13.23, 0.36, 45.88], [-11.51, 1.87, 44.84], [-11.51, 4.8, 44.55], [-13.23, 3.31, 43.44], [-11.51, 0.55, 43.29], [-13.23, 0.9, 42.35], [-11.51, 3.69, 41.44], [-13.23, 3.98, 40.46], [-11.51, 1.2, 40.42], [-13.23, 5.44, 39.17], [-13.23, 2.59, 39.02], [-11.51, 4.04, 37.78], [-13.23, 1.13, 37.74], [-11.51, 0.84, 36.76], [-13.23, 3.77, 35.82], [-11.51, 3.48, 34.84], [-13.23, 0.57, 34.8], [-11.51, 2.03, 33.55], [-11.51, 4.88, 33.4], [-13.23, 3.42, 32.16], [-11.51, 0.63, 32.11], [-13.23, 0.92, 31.13], [-11.48, 3.68, 30.21], [-13.22, 4.0, 29.28], [-11.49, 1.24, 29.18], [-13.23, 5.47, 28.06], [-13.22, 2.68, 27.78], [-11.47, 4.12, 26.58], [-13.3, 1.13, 26.63], [-11.62, 0.85, 25.72], [-2.89, 3.76, 46.79], [-1.17, 3.37, 46.14], [-2.89, 0.36, 45.88], [-1.17, 1.87, 44.84], [-1.17, 4.8, 44.55], [-2.89, 3.31, 43.44], [-1.17, 0.55, 43.29], [-2.89, 0.9, 42.35], [-1.17, 3.69, 41.44], [-2.89, 3.98, 40.46], [-1.17, 1.2, 40.42], [-2.89, 5.44, 39.17], [-2.89, 2.59, 39.02], [-1.17, 4.04, 37.78], [-2.89, 1.13, 37.74], [-1.17, 0.84, 36.76], [-2.89, 3.77, 35.82], [-1.17, 3.48, 34.84], [-2.89, 0.57, 34.8], [-1.17, 2.03, 33.55], [-1.17, 4.88, 33.4], [-2.89, 3.42, 32.16], [-1.17, 0.63, 32.11], [-2.89, 0.92, 31.13], [-1.17, 3.68, 30.23], [-2.9, 4.01, 29.28], [-1.17, 1.25, 29.24], [-2.89, 5.48, 28.04], [-2.9, 2.69, 27.77], [-1.16, 4.12, 26.64], [-2.8, 1.14, 26.61], [-1.16, 0.79, 25.7]], "largest_force_eV_per_A": 0.052}, "run_times": ["structure search with the learned potential PET-MAD and D3 (218 atoms): 409 s on 16 vCPUs (AMD EPYC).", "r²SCAN+rVV10 potentials and edges of a bulk crystal in our DFT code, 2 runs (16 to 20 atoms): 10 to 19 s each on 16 vCPUs (AMD EPYC, Intel Xeon).", "HSE06 band edges of a bulk crystal in our DFT code (20 atoms): 12 s on 60 vCPUs (AMD EPYC).", "HSE06 band edges of a bulk crystal in our DFT code (16 atoms): 8 s on 16 vCPUs (AMD EPYC).", "r²SCAN+rVV10 relaxation of a slab in our DFT code, 3 runs (90 to 218 atoms): 169 to 1,441 s each on 16 vCPUs (Intel Xeon).", "r²SCAN+rVV10 single point of a slab in our DFT code, 3 runs (90 to 218 atoms): 53 to 284 s each on 16 vCPUs (AMD EPYC, Intel Xeon)."]}